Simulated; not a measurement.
{"formula": "MnGa12", "space_group": "Im-3m", "property": "magnetic ground state among collinear orders", "method": {"name": "r²SCAN", "program": "dft", "known_error": "On metals of V to Ni other than oxides and halides in our tests, it told rightly whether a magnet has a net moment or is an antiferromagnet in 82 of 96, made strong magnets' net moments 14% too large on average, and gave moments to 13 of 22 that have no magnetic order. Its competing phases and elements may have used one too. Put on one zero, their energies agreed within 0.13 meV per atom in nine of ten, but about one magnetic run in fifty ended in another state."}, "notes": ["The moments are spins alone, and a site's is that within a sphere whose radius is about 0.4 of its atom's shortest bond.", "r²SCAN can give a metal moments that are too large, or that the real one lacks, and can choose the wrong order."], "caution": "Some of these results are doubtful; see the notes after them.", "structure": {"cell": {"a": 7.711}, "sites": [["Mn", "2a", 0, 0, 0], ["Ga", "24h", 0, 0.2537, 0.2537]], "relaxed_in": "r²SCAN", "starting_structure": "a guess, made by putting other elements into another crystal's structure, and relaxing or resizing it with learned potentials"}, "values": {"magnetic_order": "antiferromagnetic", "kind_of_order_is_decided_in_this_method": true, "net_moment_μB_per_formula_unit": 0.0, "site_moments_μB": {"Mn": [3.34, -3.34]}, "list_of_orders": [{"order": "the ground state's order (spins opposed in all of the Mn–Mn pairs at 6.68 Å)", "energy_meV_per_magnetic_atom": -333}, {"order": "spins opposed in half of the Mn–Mn pairs at 6.68 Å", "energy_meV_per_magnetic_atom": -190}, {"order": "parallel spins", "energy_meV_per_magnetic_atom": 0}]}, "ground_state": {"method": "r²SCAN", "program": "dft", "energy_above_hull_meV_per_atom": 62}, "notes_on_the_results": {"notes": ["By their coarse meshes of k-points, the list's energies can be several meV off.", "The crystal's relaxation moved far from the starting structure.", "The crystal's relaxation began in space group Im-3 with 13 atoms in the primitive cell, and ended within 0.03 Å of the higher symmetry of space group Im-3m.", "Spins are opposed in all of the Mn–Mn pairs at 6.68 Å and in none at 7.71 Å. The spins form alternating (100) layers, 3.9 Å apart. With its spins parallel, the net moment is 2.54 μB per formula unit, which counts the spin outside the spheres too.", "This is the lowest state found from six collinear starts. The list's distances and energies, per Mn, are from rougher runs with fewer k-points, on one structure close to the final one. With the two compared states relaxed and with the full k-points, this state lies 351 meV per Mn below parallel spins."]}}